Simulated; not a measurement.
{"formula": "Fr2GeS4", "space_group": "C2/m", "property": "orbital make-up of the electronic states", "method": {"name": "r²SCAN+rVV10, with Löwdin's projections of the states", "program": "our DFT code", "known_error": "In our tests on 61 crystals, our DFT code and VASP agreed within 0.05 eV on a centre and 1 point on a share nine times in ten, but another choice of orbitals often changes a share by 10 to 60% of itself, and typically moves a centre by 0.1 eV, or by 0.3 for an early metal's d and 0.7 for a metal's p."}, "notes": ["Our DFT code projects the states on free atoms' orbitals, made orthogonal by Löwdin's method, and our own script averages over energy, so counts and shares are approximate.", "A shell's centre is the mean energy of the middle 80% of its filled states, over all its element's atoms, and its marks are the means around their 10% and 90% points. Its count includes its share of the bonds, so a formally empty shell has one too.", "Energies are from the valence-band top, and states are counted down to −17 eV. A shell may have gaps between its marks, so its centre is a mean and needn't be a level. Weight in a distant band can pull a mark far out, and the centre too.", "The shares of the highest filled and the lowest empty state are means over any states that are degenerate with them. Those within 0.3 eV can differ, since a flatter band nearby can outweigh that state.", "The rest of the states lies in shells that aren't named, such as most elements' outer s, or in no orbital, as between the atoms. At the lowest empty state it is so large that the named shells are a poor description. Most metals' empty p shells aren't projected on, so their neighbours' counts and shares take in part of that weight.", "The values leave out spin–orbit coupling.", "The remaining notes are on the crystal's structure and ground state.", "Rough estimates, from structures that learned potentials relaxed, put some other structures of this formula higher, and DFT didn't calculate them.", "Nearly all the compounds of Fr from which the hull is built are copies of like elements' compounds, so a missing competing phase is likelier than usual.", "The gap in r²SCAN+rVV10 is typically 20 to 30% too narrow, by our tests."], "structure": {"cell": {"a": 14.867, "b": 7.426, "c": 9.912, "beta": 122.24}, "sites": [["Fr", "4i", 0.0833, 0, 0.3507], ["Fr", "4i", 0.3358, 0, 0.2153], ["Ge", "4i", 0.3446, 0, 0.8006], ["S", "4i", 0.1896, 0, 0.7698], ["S", "4i", 0.3744, 0, 0.6117], ["S", "8j", 0.0784, 0.2586, 0.0298]], "relaxed_in": "r²SCAN+rVV10", "starting_structure": "a guess, made by putting other elements into another crystal's structure, with its cell estimated from like compounds, by learned potentials and a fit to DFT's volumes"}, "values": {"filled_shells": {"Ge 4s": {"electrons_per_atom": 1.2, "centre_eV": -9.79, "lower_mark_eV": -14.0, "upper_mark_eV": -5.4}, "Ge 4p": {"electrons_per_atom": 2.2, "centre_eV": null, "lower_mark_eV": null, "upper_mark_eV": -1.9}, "S 3p": {"electrons_per_atom": 4.7, "centre_eV": -2.07, "lower_mark_eV": -6.0, "upper_mark_eV": -0.5}}, "shares_within_0.3_eV_of_the_valence_band_top_percent": {"S 3p": 96, "Ge 4p": 1, "the rest": 4}, "shares_within_0.3_eV_of_the_conduction_band_bottom_percent": {"S 3p": 51, "Ge 4s": 14, "Ge 4p": 6, "the rest": 29}, "shares_of_the_highest_filled_state_percent": {"S 3p": 96, "the rest": 4}, "shares_of_the_lowest_empty_state_percent": {"S 3p": 36, "Ge 4s": 18, "Ge 4p": 5, "the rest": 41}}, "ground_state": {"method": "r²SCAN+rVV10", "program": "our DFT code", "energy_above_hull_meV_per_atom": 0, "magnetic_order": "none"}, "notes_on_the_results": {"notes": ["Part of Ge 4p lies far down, among the s bands, which pull its lower mark down to −12.4 eV, and can pull its centre too, which comes out at −6.00 eV, so neither is given as a value."]}, "run_times": {"this_property": ["Our DFT code, r²SCAN+rVV10 single point with density of states (14 atoms, 5×5×5 k-mesh, 10×10×10 k-mesh for the density of states): 69 s on 16 vCPUs (AMD EPYC)."]}}